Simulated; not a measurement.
{"material": "Fdd2 Sr₃As₄(110) on I-42d MgGeP₂(001)", "family": "junctions of semiconductors and insulators", "design": {"substrate": "MgGeP2", "film": "Sr3As4", "fit": 1}, "method": "One abrupt interface between two stoichiometric slabs in vacuum, at 0 K, with the film strained to the substrate. Indices are on the axes of each space group's standard setting. Each crystal was relaxed beforehand in r²SCAN+rVV10 in VASP. The learned potential PET-MAD ranked its faces and endings, and with D3 chose the arrangement, and but for magnetic metals and some other magnets set the film's thinning and inner displacements and each slab's far face, which DFT holds as they are. r²SCAN+rVV10 in our DFT code (PAW, 480 eV, dipole correction) relaxed up to 6 Å on each side of the interface, and the same atoms of each slab alone, for up to three pairs of endings. The values are those of the pair with the highest work of separation less the cost of its two cuts, which is the potential's less what the bare slabs gain in DFT. Band edges are those of the unstrained bulk crystals in HSE06, plus any spin–orbit shift from r²SCAN in VASP, lined up by the atoms' potentials in each slab's middle, and followed to the interface along any field there.", "check_against_measurements": {"summary": "The valence offsets were compared with published measurements on 103 pairs, whatever face was measured, and the conduction offsets on 40, many of them derived from measured gaps. They were 0.91 and 0.93 eV off (root mean square). Half of the valence offsets were within 0.38 eV, but 19 missed by over 1 eV, and the worst by 3.9 eV. Sorted afterwards, those with a face that is said to be made neutral by a partly filled plane, or with a warning of a field, did no better than predicting no change, and those with a gap of over 6 eV were about 1.2 eV off. The work and the dipole are unchecked. About a fifth of the library was added after this comparison: most of its magnets, ordered alloys and semimetals, every crystal of over 24 atoms, and those with Pr, Nd or a noble gas.", "properties": {"valence offset": {"bar": "missed, with a mean error in a change of 0.92 eV, against a bar of 0.35 and 1.76 for predicting no change", "least_change_taken_as_resolved": "0.95 eV"}, "conduction offset": {"bar": "missed, with a mean error in a change of 0.70 eV, against a bar of 0.35 and 1.42 for predicting no change", "least_change_taken_as_resolved": "0.95 eV"}}}, "known_limit": "Our DFT code often warns that a k-mesh, which is shifted off Γ, lacks the crystal's symmetry. For 107 bulk crystals with that warning, the HSE06 gaps were within 0.1 eV of VASP's. Its effect on the slabs is untested.", "warnings": ["Nothing tests how far the two crystals would react in time, or whether this interface could be grown. Other faces, endings or oxygen contents can give very different values."], "caution": "Some of these results are doubtful; see the notes after them.", "substrate": {"formula": "MgGeP2", "space_group": "I-42d", "lattice_lengths_A": [5.746, 5.746, 10.588], "face": "(001)", "cells_in_the_ending": 1, "outer_planes_before_relaxing": "P, MgGe at 1.3 Å, P₂ at 2.6 Å (the cut goes through a plane of P₂, and leaves it partly filled, with P)", "on_the_relaxed_bare_face": "each element's outermost atom lies at a depth of 0.0 Å for P, 0.8 Å for Mg and 1.3 Å for Ge", "hse06_gap_eV": 2.09, "r2scan_rvv10_gap_without_spin_orbit_coupling_eV": 1.67, "spin_orbit_coupling_included": true, "bare_ionisation_energy_eV": 5.92, "bare_electron_affinity_eV": 3.84}, "film": {"formula": "Sr3As4", "space_group": "Fdd2", "lattice_lengths_A": [14.872, 17.891, 5.984], "face": "(110)", "cells_in_the_ending": 1, "outer_planes_before_relaxing": "As, Sr₂ at 0.9 Å, As₃ at 1.8 Å, Sr₂ at 2.8 Å (the cut goes through a plane of As₂, and leaves it partly filled, with As)", "on_the_relaxed_bare_face": "each element's outermost atom lies at a depth of 0.0 Å for As and 0.8 Å for Sr", "note": "The lattice lengths are the unstrained crystal's, and the bare levels the strained film's.", "hse06_gap_eV": 1.13, "r2scan_rvv10_gap_without_spin_orbit_coupling_eV": 0.83, "spin_orbit_coupling_included": true, "bare_ionisation_energy_eV": 3.96, "bare_electron_affinity_eV": 2.83}, "fit": "1 cell of Sr₃As₄(110) on 2 of MgGeP₂(001), with [001] along [100], in 66.0 Å² and 112 atoms; the film is strained by −1.2% and −4.0% in the plane and +2.0% along its normal", "values": {"valence_offset_eV": 0.15, "conduction_offset_eV": -0.8, "work_of_separation_J_per_m2": 1.19, "shortest_distance_across_A": 2.29, "interface_dipole_eV": -1.8, "alignment": "straddling (type I), with the lower conduction edge in Sr₃As₄ and the higher valence edge in Sr₃As₄"}, "standard_errors": {}, "definitions": {"valence_offset_eV": "The film's valence edge less the substrate's.", "conduction_offset_eV": "The film's conduction edge less the substrate's.", "work_of_separation_J_per_m2": "The energy to part the interface into two relaxed slabs, with the film still strained.", "shortest_distance_across_A": "The shortest distance between an atom of the substrate and one of the film.", "interface_dipole_eV": "How far joining raises the film's levels against the substrate's, from where a common vacuum level puts them."}, "search": ["the learned potential PET-MAD, with D3's dispersion, relaxed 32 placings, and has a work of separation of 1.20 J/m² for this one", "MgGeP₂ ends, before relaxing and in one cell of its face, in P, MgGe at 1.3 Å, P₂ at 2.6 Å (the cut goes through a plane of P₂, and leaves it partly filled, with P)", "Sr₃As₄ ends, before relaxing and in one cell of its face, in As, Sr₂ at 0.9 Å, As₃ at 1.8 Å, Sr₂ at 2.8 Å (the cut goes through a plane of As₂, and leaves it partly filled, with As)"], "other_endings": [], "bonding": "shortest distance across 2.29 Å (As–P, the film's atom first); contacts within 1.17 times their covalent radii and 0.7 Å of both atoms' shortest: As–P 1.5 per nm² at 2.29 Å, As–Ge 1.5 per nm² at 2.57 Å, As–Mg 1.5 per nm² at 2.86 Å, Sr–P 7.6 per nm² at 2.96–3.22 Å, Sr–Ge 3.0 per nm² at 3.14–3.20 Å, Sr–Mg 3.0 per nm² at 3.41–3.46 Å", "structure": {"cell_A": [[5.746, 0.0, 0.0], [0.0, 11.491, 0.0], [0.0, 0.0, 56.0]], "symbols": "P Mg Ge P P Mg Ge P P Mg Ge P P Mg Ge P P Mg Ge P P Mg Ge P P Mg Ge P P Mg Ge P P Mg Ge P P Mg Ge P P Mg Ge P P Mg Ge P P Mg Ge P P Mg Ge P As Sr Sr As As As Sr Sr As As As Sr Sr As As Sr Sr As As As Sr Sr As As As Sr Sr As As Sr Sr As As As Sr Sr As As As Sr Sr As As Sr Sr As As As Sr Sr As As As Sr Sr As", "substrate_atoms": 56, "positions_from_the_learned_potential_A": [[1.78, 5.03, 7.13], [2.58, 3.06, 8.42], [0.43, 11.16, 8.77], [1.27, 1.48, 9.91], [4.48, 4.21, 9.81], [2.94, 0.01, 11.16], [5.73, 2.87, 11.27], [4.31, 1.6, 12.57], [1.46, 4.16, 12.52], [0.0, 0.0, 13.87], [2.87, 2.87, 13.87], [4.14, 4.31, 15.19], [1.61, 1.44, 15.19], [0.0, 2.87, 16.52], [2.87, 0.0, 16.52], [1.44, 4.48, 17.84], [4.31, 1.26, 17.84], [2.87, 2.87, 19.16], [0.0, 0.0, 19.16], [1.25, 1.42, 20.48], [4.44, 4.33, 20.46], [2.88, 11.47, 21.79], [5.67, 2.84, 21.75], [4.2, 1.62, 23.12], [1.31, 4.3, 22.9], [0.17, 0.28, 24.52], [2.86, 3.31, 24.29], [1.22, 2.33, 25.83], [1.78, 10.77, 7.13], [2.58, 8.8, 8.42], [0.43, 5.41, 8.77], [1.27, 7.23, 9.91], [4.48, 9.96, 9.81], [2.94, 5.75, 11.16], [5.73, 8.61, 11.27], [4.31, 7.34, 12.57], [1.46, 9.91, 12.52], [0.0, 5.75, 13.87], [2.87, 8.62, 13.87], [4.14, 10.06, 15.19], [1.61, 7.18, 15.19], [0.0, 8.62, 16.52], [2.87, 5.75, 16.52], [1.44, 10.23, 17.84], [4.31, 7.01, 17.84], [2.87, 8.62, 19.16], [0.0, 5.75, 19.16], [1.27, 7.23, 20.47], [4.5, 10.03, 20.51], [2.93, 5.87, 21.81], [0.01, 8.6, 21.87], [4.49, 7.26, 23.32], [1.45, 9.92, 23.23], [5.46, 4.34, 24.86], [2.89, 8.53, 24.41], [2.1, 6.58, 25.55], [1.38, 6.93, 48.87], [2.66, 9.58, 48.04], [1.2, 4.11, 47.87], [1.29, 1.0, 47.31], [5.59, 10.52, 47.14], [2.97, 6.54, 47.08], [4.19, 1.47, 45.92], [5.72, 7.41, 46.12], [2.85, 8.19, 45.1], [5.47, 4.19, 45.22], [1.38, 2.37, 45.13], [1.19, 10.79, 44.21], [2.65, 5.12, 44.12], [1.21, 7.78, 43.29], [4.08, 0.11, 43.11], [5.53, 2.8, 42.27], [4.07, 8.59, 42.19], [4.25, 5.52, 41.32], [2.65, 3.67, 41.26], [5.68, 11.2, 41.27], [1.34, 6.29, 40.28], [2.78, 0.55, 40.28], [5.68, 1.38, 39.3], [2.65, 8.91, 39.31], [4.25, 7.05, 39.26], [4.07, 4.0, 38.38], [5.53, 9.78, 38.3], [4.08, 0.98, 37.46], [1.21, 4.81, 37.28], [2.66, 7.5, 36.44], [1.2, 1.79, 36.36], [1.37, 10.22, 35.49], [5.52, 8.37, 35.43], [2.81, 4.4, 35.44], [4.21, 10.99, 34.45], [5.65, 5.24, 34.45], [2.81, 6.07, 33.47], [5.53, 2.11, 33.48], [1.37, 0.26, 33.43], [1.2, 8.69, 32.55], [2.66, 2.98, 32.47], [1.21, 5.68, 31.63], [4.06, 9.47, 31.46], [5.56, 0.62, 30.64], [4.12, 6.44, 30.6], [4.31, 3.39, 29.74], [2.72, 1.52, 29.71], [5.62, 9.03, 29.58], [1.35, 4.01, 28.52], [2.7, 9.97, 28.7], [5.64, 10.58, 27.59], [2.53, 6.79, 27.8], [4.25, 4.9, 27.71], [4.0, 1.83, 26.84], [5.26, 7.68, 26.47], [3.81, 10.44, 25.87]], "relaxed_positions_A": [[1.78, 5.03, 7.13], [2.58, 3.06, 8.42], [0.43, 11.16, 8.77], [1.27, 1.48, 9.91], [4.48, 4.21, 9.81], [2.94, 0.01, 11.16], [5.73, 2.87, 11.27], [4.31, 1.6, 12.57], [1.46, 4.16, 12.52], [0.0, 0.0, 13.87], [2.87, 2.87, 13.87], [4.14, 4.31, 15.19], [1.61, 1.44, 15.19], [0.0, 2.87, 16.52], [2.87, 0.0, 16.52], [1.44, 4.48, 17.84], [4.31, 1.26, 17.84], [2.87, 2.87, 19.16], [0.0, 0.0, 19.16], [1.25, 1.42, 20.48], [4.44, 4.33, 20.47], [2.88, 11.45, 21.78], [5.68, 2.84, 21.76], [4.21, 1.59, 23.12], [1.32, 4.3, 22.92], [0.19, 0.29, 24.53], [2.87, 3.27, 24.32], [1.22, 2.32, 25.88], [1.78, 10.77, 7.13], [2.58, 8.8, 8.42], [0.43, 5.41, 8.77], [1.27, 7.23, 9.91], [4.48, 9.96, 9.81], [2.94, 5.75, 11.16], [5.73, 8.61, 11.27], [4.31, 7.34, 12.57], [1.46, 9.91, 12.52], [0.0, 5.75, 13.87], [2.87, 8.62, 13.87], [4.14, 10.06, 15.19], [1.61, 7.18, 15.19], [0.0, 8.62, 16.52], [2.87, 5.75, 16.52], [1.44, 10.23, 17.84], [4.31, 7.01, 17.84], [2.87, 8.62, 19.16], [0.0, 5.75, 19.16], [1.28, 7.23, 20.47], [4.5, 10.02, 20.5], [2.93, 5.87, 21.82], [0.02, 8.6, 21.86], [4.5, 7.28, 23.32], [1.44, 9.93, 23.24], [5.44, 4.25, 24.83], [2.92, 8.56, 24.42], [2.14, 6.65, 25.6], [1.38, 6.9, 48.92], [2.66, 9.55, 48.08], [1.2, 4.08, 47.92], [1.28, 0.97, 47.36], [5.59, 10.49, 47.18], [2.97, 6.5, 47.13], [4.19, 1.43, 45.97], [5.71, 7.38, 46.16], [2.85, 8.16, 45.14], [5.47, 4.16, 45.27], [1.38, 2.34, 45.18], [1.18, 10.76, 44.25], [2.65, 5.08, 44.17], [1.21, 7.75, 43.34], [4.08, 0.08, 43.15], [5.53, 2.77, 42.32], [4.07, 8.55, 42.24], [4.24, 5.49, 41.36], [2.65, 3.64, 41.31], [5.68, 11.17, 41.32], [1.34, 6.26, 40.33], [2.78, 0.51, 40.33], [5.68, 1.35, 39.35], [2.65, 8.88, 39.35], [4.24, 7.02, 39.31], [4.07, 3.97, 38.42], [5.53, 9.75, 38.35], [4.08, 0.95, 37.51], [1.2, 4.77, 37.32], [2.66, 7.47, 36.49], [1.2, 1.76, 36.41], [1.37, 10.19, 35.53], [5.52, 8.34, 35.48], [2.8, 4.37, 35.48], [4.21, 10.96, 34.5], [5.65, 5.21, 34.5], [2.8, 6.04, 33.52], [5.52, 2.08, 33.52], [1.37, 0.23, 33.48], [1.2, 8.66, 32.59], [2.66, 2.95, 32.52], [1.21, 5.65, 31.68], [4.05, 9.46, 31.51], [5.55, 0.61, 30.68], [4.11, 6.44, 30.64], [4.31, 3.39, 29.78], [2.71, 1.51, 29.74], [5.59, 9.03, 29.61], [1.36, 4.03, 28.55], [2.7, 9.97, 28.73], [5.62, 10.56, 27.59], [2.52, 6.83, 27.85], [4.23, 4.91, 27.78], [4.01, 1.85, 26.87], [5.23, 7.66, 26.43], [3.79, 10.47, 25.89]], "largest_force_eV_per_A": 0.014}, "notes_on_the_results": {"warnings": ["MgGeP₂'s bare levels, and so the dipole, are those of its partly filled plane, and may be far from a real surface's. So may the line-up, where the crystals hardly bond.", "Sr₃As₄'s bare levels, and so the dipole, are those of its partly filled plane, and may be far from a real surface's. So may the line-up, where the crystals hardly bond.", "The joined cell has rearranged, moving an atom of Mg in MgGeP₂ by 1.6 Å, and another search could end elsewhere.", "The crystals have begun to react or mix, and the values include that. These atoms have lost at least half of their shortest bonds to their own crystal, and are bonded to the other: 1 P of MgGeP₂ (from Mg to As).", "Alone, the slab of MgGeP₂ has rearranged, moving an atom of P by 2.3 Å. Its bare levels are that slab's, and the work is measured against it."]}, "run_times": ["structure search with the learned potential PET-MAD and D3 (112 atoms): 199 s on 16 vCPUs (Intel Xeon).", "r²SCAN+rVV10 potentials and edges of a bulk crystal in our DFT code, 2 runs (8 to 14 atoms): 5 to 22 s each on 16 vCPUs (AMD EPYC).", "HSE06 band edges of a bulk crystal in our DFT code, 2 runs (8 to 14 atoms): 10 to 25 s each on 16 vCPUs (AMD EPYC).", "r²SCAN+rVV10 relaxation of a slab in our DFT code, 3 runs (56 to 112 atoms): 48 to 771 s each on 16 vCPUs (Intel Xeon).", "r²SCAN+rVV10 single point of a slab in our DFT code, 3 runs (56 to 112 atoms): 45 to 191 s each on 16 vCPUs (Intel Xeon)."]}